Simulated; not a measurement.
{"material": "Fm-3m Au(100) on C2/m SrBi₂O₄(100)", "family": "metals on semiconductors and insulators", "design": {"substrate": "SrBi2O4", "film": "Au", "fit": 1}, "method": "One abrupt interface between two stoichiometric slabs in vacuum, at 0 K, with the film strained to the substrate. Indices are on the axes of each space group's standard setting. Each crystal was relaxed beforehand in r²SCAN+rVV10 in VASP. The learned potential PET-MAD ranked its faces and endings, and with D3 chose the arrangement, and but for magnetic metals and some other magnets set the film's thinning and inner displacements and each slab's far face, which DFT holds as they are. r²SCAN+rVV10 in our DFT code (PAW, 480 eV, dipole correction) relaxed up to 6 Å on each side of the interface, and the same atoms of each slab alone, for up to three pairs of endings. The values are those of the pair with the highest work of separation less the cost of its two cuts, which is the potential's less what the bare slabs gain in DFT. Band edges are those of the unstrained bulk crystals in HSE06, plus any spin–orbit shift from r²SCAN in VASP, lined up by the atoms' potentials in each slab's middle, and followed to the interface along any field there.", "check_against_measurements": {"summary": "The barriers were compared with published measurements on 249 pairs, whatever face was measured and with a pair's two barriers related by its measured gap, and were 0.45 eV off for electrons and 0.53 for holes (root mean square), with the largest misses on wide gaps. Their differences between two substrates under one metal beat predicting none, though for electrons only narrowly without the gaps of over 5 eV, but those between two metals on one substrate didn't: they were 0.44 eV off against 0.38, though 70% of those measured at 0.2 eV or more had the right sign. The works were compared with those of 62 pairs, mostly from liquid drops on ceramics or glass and then raised by 28% (the median by which the solid metals' calculated surface energies exceed their liquids' measured surface tensions), and were 0.76 J/m² too high on average, most of all on nitrides, SiC and diamond, and their differences were worse than predicting none (1.04 against 0.54 J/m²). The dipole is unchecked. Where two metals' barriers were calculated to differ by 0.65 eV or more, the measured difference was typically a third of that, so a ranking of metals is the calculation's, and may not hold in real contacts. The 25 electron barriers that were calculated at 0.6 eV or less, with 1.5 eV or more for holes, were 0.5 eV too low on average. About a fifth of the library was added after this comparison: most of its magnets, ordered alloys and semimetals, every crystal of over 24 atoms, and those with Pr, Nd or a noble gas. Eleven electron barriers with those metals, seven of them Cr's, were then 0.77 eV off, or 0.43 without Cr on BN, which was 2.2 eV too low. Three more were stopped unfinished.", "properties": {"electron barrier": {"bar": "missed, with an error in a change of substrate of 0.63 eV, against a bar of 0.40 and 1.31 for predicting no change", "least_change_taken_as_resolved": "0.65 eV"}, "hole barrier": {"bar": "missed, with an error in a change of substrate of 0.80 eV, against a bar of 0.40 and 1.71 for predicting no change", "least_change_taken_as_resolved": "0.8 eV"}}, "failed": {"a barrier's change between two metals on one substrate": "an error of 0.44 eV, against a bar of 0.40 and 0.38 for predicting no change", "work of separation": "an error in a change of 1.04 J/m², against a bar of 0.45 and 0.54 for predicting no change"}}, "warnings": ["Nothing tests how far the two crystals would react in time, or whether this interface could be grown. Other faces, endings or oxygen contents can give very different values."], "caution": "Some of these results are doubtful; see the notes after them.", "substrate": {"formula": "SrBi2O4", "space_group": "C2/m", "lattice_lengths_A": [19.207, 4.337, 6.036], "face": "(100)", "cells_in_the_ending": 1, "outer_planes_before_relaxing": "BiO₂, Bi at 0.4 Å, O at 1.9 Å, O at 2.5 Å", "on_the_relaxed_bare_face": "each element's outermost atom lies at a depth of 0.0 Å for Bi, 0.3 Å for O and 3.1 Å for Sr", "hse06_gap_eV": 3.53, "r2scan_rvv10_gap_without_spin_orbit_coupling_eV": 2.99, "spin_orbit_coupling_included": true, "bare_ionisation_energy_eV": 5.38, "bare_electron_affinity_eV": 1.85}, "film": {"formula": "Au", "space_group": "Fm-3m", "lattice_lengths_A": [4.112, 4.112, 4.112], "face": "(100)", "cells_in_the_ending": 1, "outer_planes_before_relaxing": "Au, Au at 2.1 Å", "note": "The lattice lengths are the unstrained crystal's, and the bare levels the strained film's.", "bare_work_function_eV": 5.08}, "fit": "6 cells of Au(100) on 2 of SrBi₂O₄(100), with [011] along [001], in 52.4 Å² and 92 atoms; the film is strained by +3.8% and −0.5% in the plane and −3.0% along its normal", "values": {"electron_barrier_eV": 1.8, "hole_barrier_eV": 1.74, "work_of_separation_J_per_m2": 0.67, "shortest_distance_across_A": 2.64, "interface_dipole_eV": 1.44}, "standard_errors": {}, "definitions": {"electron_barrier_eV": "The substrate's conduction edge less the Fermi level.", "hole_barrier_eV": "The Fermi level less the substrate's valence edge.", "work_of_separation_J_per_m2": "The energy to part the interface into two relaxed slabs, with the film still strained.", "shortest_distance_across_A": "The shortest distance between an atom of the substrate and one of the film.", "interface_dipole_eV": "How far joining raises the film's levels against the substrate's, from where a common vacuum level puts them."}, "search": ["the learned potential PET-MAD, with D3's dispersion, relaxed 32 placings, and has a work of separation of 0.66 J/m² for this one", "SrBi₂O₄ ends, before relaxing and in one cell of its face, in BiO₂, Bi at 0.4 Å, O at 1.9 Å, O at 2.5 Å"], "other_endings": [], "bonding": "shortest distance across 2.64 Å (Au–O, the film's atom first); contacts within 1.17 times their covalent radii and 0.7 Å of both atoms' shortest: Au–Bi 9.5 per nm² at 2.83–3.22 Å", "structure": {"cell_A": [[0.0, 6.036, 0.0], [-8.675, 0.0, 0.0], [0.0, 0.0, 43.2]], "symbols": "Bi O O Bi O O Sr Sr O O Bi O O Bi Bi O O Bi O O Sr Sr O O Bi O O Bi Bi O O Bi O O Sr Sr O O Bi O O Bi Bi O O Bi O O Sr Sr O O Bi O O Bi Au Au Au Au Au Au Au Au Au Au Au Au Au Au Au Au Au Au Au Au Au Au Au Au Au Au Au Au Au Au Au Au Au Au Au Au", "substrate_atoms": 56, "positions_from_the_learned_potential_A": [[-2.17, 3.1, 7.17], [-4.33, 3.73, 7.47], [-2.17, 5.21, 7.52], [-4.34, 5.89, 7.6], [-2.17, 2.38, 9.07], [-8.67, 5.84, 9.61], [-4.34, 3.43, 10.23], [-2.17, 0.56, 10.75], [-2.17, 4.19, 11.38], [-4.34, 1.6, 11.92], [-2.17, 4.11, 13.4], [-4.34, 4.8, 13.54], [-2.17, 0.24, 13.55], [-0.0, 0.89, 13.84], [-4.34, 3.79, 16.72], [-2.17, 4.43, 17.01], [-4.34, 5.92, 17.02], [-2.17, 0.56, 17.16], [-0.0, 3.08, 18.64], [-2.17, 0.48, 19.18], [-2.17, 4.13, 19.83], [-4.34, 1.23, 20.32], [-4.43, 4.85, 20.98], [-2.17, 2.35, 21.5], [-0.04, 4.81, 23.0], [-2.17, 5.52, 22.86], [-4.36, 0.93, 23.02], [-2.17, 1.55, 23.37], [-6.51, 3.1, 7.17], [-8.67, 3.73, 7.47], [-6.5, 5.21, 7.52], [-0.0, 5.89, 7.6], [-6.5, 2.38, 9.07], [-4.34, 5.84, 9.61], [-8.67, 3.43, 10.23], [-6.5, 0.56, 10.75], [-6.51, 4.19, 11.38], [-8.67, 1.6, 11.92], [-6.51, 4.11, 13.4], [-8.67, 4.8, 13.54], [-6.51, 0.24, 13.55], [-4.34, 0.89, 13.84], [-8.67, 3.79, 16.72], [-6.51, 4.43, 17.01], [-8.67, 5.92, 17.02], [-6.51, 0.56, 17.16], [-4.34, 3.08, 18.64], [-6.51, 0.48, 19.17], [-6.51, 4.09, 19.78], [-8.67, 1.23, 20.32], [-8.59, 4.85, 20.98], [-6.51, 2.21, 21.46], [-4.3, 4.8, 23.0], [-6.51, 5.42, 23.44], [-8.66, 0.93, 23.03], [-6.51, 1.56, 23.38], [-7.95, 3.66, 36.03], [-0.72, 2.15, 34.05], [-7.94, 3.67, 32.04], [-0.71, 2.15, 30.03], [-7.93, 3.7, 28.04], [-0.7, 2.17, 26.09], [-5.05, 3.66, 36.03], [-6.5, 2.15, 34.05], [-5.05, 3.67, 32.04], [-6.5, 2.16, 30.03], [-5.06, 3.71, 28.04], [-6.49, 2.24, 26.11], [-2.16, 3.66, 36.03], [-3.61, 2.15, 34.05], [-2.16, 3.67, 32.04], [-3.61, 2.15, 30.03], [-2.16, 3.67, 28.07], [-3.61, 2.17, 26.09], [-7.95, 0.64, 36.03], [-0.72, 5.17, 34.05], [-7.94, 0.65, 32.04], [-0.71, 5.18, 30.05], [-7.93, 0.63, 28.01], [-0.72, 5.15, 26.06], [-5.05, 0.64, 36.03], [-6.5, 5.17, 34.05], [-5.05, 0.65, 32.04], [-6.5, 5.19, 30.05], [-5.06, 0.63, 28.01], [-6.49, 5.17, 25.95], [-2.16, 0.64, 36.03], [-3.61, 5.17, 34.05], [-2.16, 0.65, 32.04], [-3.61, 5.18, 30.05], [-2.16, 0.63, 28.04], [-3.59, 5.16, 26.06]], "relaxed_positions_A": [[-2.17, 3.1, 7.17], [-4.33, 3.73, 7.47], [-2.17, 5.21, 7.52], [-4.34, 5.89, 7.6], [-2.17, 2.38, 9.07], [-8.67, 5.84, 9.61], [-4.34, 3.43, 10.23], [-2.17, 0.56, 10.75], [-2.17, 4.19, 11.38], [-4.34, 1.6, 11.92], [-2.17, 4.11, 13.4], [-4.34, 4.8, 13.54], [-2.17, 0.24, 13.55], [0.0, 0.89, 13.84], [-4.34, 3.79, 16.72], [-2.17, 4.43, 17.01], [-4.34, 5.92, 17.02], [-2.17, 0.56, 17.16], [0.0, 3.08, 18.64], [-2.17, 0.49, 19.18], [-2.17, 4.14, 19.82], [-4.34, 1.23, 20.33], [-4.42, 4.85, 20.95], [-2.17, 2.35, 21.48], [-0.03, 4.79, 22.98], [-2.17, 5.51, 22.82], [-4.36, 0.92, 23.01], [-2.17, 1.54, 23.35], [-6.51, 3.1, 7.17], [-8.67, 3.73, 7.47], [-6.5, 5.21, 7.52], [-0.0, 5.89, 7.6], [-6.5, 2.38, 9.07], [-4.34, 5.84, 9.61], [-8.67, 3.43, 10.23], [-6.5, 0.56, 10.75], [-6.51, 4.19, 11.38], [-8.67, 1.6, 11.92], [-6.51, 4.11, 13.4], [-8.67, 4.8, 13.54], [-6.51, 0.24, 13.55], [-4.34, 0.89, 13.84], [-8.67, 3.79, 16.72], [-6.51, 4.43, 17.01], [-8.67, 5.92, 17.02], [-6.51, 0.56, 17.16], [-4.34, 3.08, 18.64], [-6.51, 0.49, 19.17], [-6.51, 4.09, 19.77], [-8.67, 1.24, 20.33], [-8.59, 4.85, 20.96], [-6.51, 2.24, 21.48], [-4.3, 4.79, 22.97], [-6.51, 5.42, 23.38], [-8.65, 0.93, 23.01], [-6.51, 1.54, 23.39], [-7.94, 3.66, 36.04], [-0.72, 2.15, 34.07], [-7.94, 3.67, 32.06], [-0.7, 2.15, 30.05], [-7.93, 3.7, 28.07], [-0.71, 2.18, 26.15], [-5.05, 3.66, 36.04], [-6.5, 2.15, 34.07], [-5.05, 3.67, 32.06], [-6.49, 2.15, 30.05], [-5.06, 3.7, 28.07], [-6.49, 2.24, 26.13], [-2.16, 3.66, 36.04], [-3.61, 2.15, 34.07], [-2.16, 3.67, 32.06], [-3.61, 2.15, 30.05], [-2.16, 3.68, 28.1], [-3.6, 2.18, 26.14], [-7.94, 0.65, 36.04], [-0.72, 5.17, 34.07], [-7.94, 0.65, 32.06], [-0.7, 5.18, 30.07], [-7.93, 0.63, 28.03], [-0.72, 5.15, 26.1], [-5.05, 0.65, 36.04], [-6.5, 5.17, 34.07], [-5.05, 0.65, 32.06], [-6.49, 5.19, 30.07], [-5.06, 0.63, 28.03], [-6.49, 5.17, 26.01], [-2.16, 0.65, 36.04], [-3.61, 5.17, 34.07], [-2.16, 0.65, 32.06], [-3.61, 5.18, 30.07], [-2.16, 0.63, 28.07], [-3.59, 5.15, 26.09]], "largest_force_eV_per_A": 0.06}, "notes_on_the_results": {"known_limit": "Against measurements of liquid metals on crystals with a gap, this method's works of separation did worse than predicting no change. They are those of ideal, clean faces, and can be many times the measured ones, above all on diamond, SiC and nitrides. Our DFT code often warns that a k-mesh, which is shifted off Γ, lacks the crystal's symmetry. For 107 bulk crystals with that warning, the HSE06 gaps were within 0.1 eV of VASP's. Its effect on the slabs is untested. "}, "run_times": ["structure search with the learned potential PET-MAD and D3 (92 atoms): 114 s on 16 vCPUs (AMD EPYC).", "r²SCAN+rVV10 potentials and edges of a bulk crystal in our DFT code (14 atoms): 9 s on 16 vCPUs (AMD EPYC).", "HSE06 band edges of a bulk crystal in our DFT code (14 atoms): 13 s on 16 vCPUs (AMD EPYC).", "r²SCAN+rVV10 relaxation of a slab in our DFT code, 3 runs (36 to 92 atoms): 39 to 320 s each on 16 vCPUs (AMD EPYC, Intel Xeon).", "r²SCAN+rVV10 single point of a slab in our DFT code, 3 runs (36 to 92 atoms): 33 to 275 s each on 16 vCPUs (AMD EPYC)."]}